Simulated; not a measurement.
{"reaction": "SnCl2 + Al(CH3)3 → Sn(CH3)Cl + Al(CH3)2Cl", "what": "Exchange of ligands in the gas: Cl on Sn changes places with CH3 on the Al of Al(CH3)3.", "about": "One reaction of two uncharged molecules in the gas. The first is a precursor for atomic layer or chemical vapour deposition, a fragment of one or the product of its earlier exchanges, and the other a co-reactant, etchant, by-product or radical that it may meet. Such reactions run where doses overlap, and are only analogues of those on a surface. The reaction was listed by rule, so the same pair may react faster in another way, and its molecules may never have been made. Each is taken as a monomer, though some, such as BH3 and many of Al's, dimerise. Formulas show which atoms are joined, and no multiple bonds.", "method": {"program": "PySCF 2.15.1, in Gaussian basis sets with density fitting. Elements beyond Kr have scalar-relativistic core potentials, and lighter ones no relativity.", "search": "The learned potential OrbMol-v2 searched each molecule's shapes, conformers and spins. It sought the path from random guesses with the bonds half made, and by drawing the free molecules together, and followed each saddle down on both sides. Isomers of one complex are taken to interconvert freely.", "structures": "The lowest few forms of each molecule and the lowest path's saddles were relaxed in ωB97X-D3(BJ), in def2-TZVP with def2-SVP on C and H. So were that path's intermediates, and the reactants' complex and the deepest one where the potential binds them by over 34 kJ/mol, in one whole spin. That functional also gave the harmonic vibrations (by finite differences), the dipoles, the Mayer bond orders and the Hirshfeld charges, whose free atoms are spherical, spin-restricted Hartree–Fock ones.", "energies": "Single points on those structures in def2-TZVPD, with no counterpoise correction. ωB97M-V is the main method, and each molecule has the spin that is lowest in it. Open shells are unrestricted, and so is a singlet saddle, pair's complex or molecule with a partly filled d shell, where ωB97X-D3(BJ) finds that lower. Those states were tested for stability only in that functional, from which the others start. The d⁰ molecules of Cr, Ru and Os were tested too, unless a doubt says otherwise, but are taken as open shells only where all four functionals prefer that by 8 kJ/mol or more, since exact exchange favours it. Other singlet molecules are restricted and untested. r²SCAN has no exact exchange, and usually puts barriers too low. Spin–orbit coupling is left out, but for the levels of free O, OH and halogen atoms, which are from separate first-order PBE0 runs in our DFT code.", "CCSD(T)": "On restricted Hartree–Fock orbitals with a frozen core, in def2-TZVPP, plus MP2's change on going to def2-QZVPP. It isn't extrapolated to a complete basis. Transition metals' outer s and p shells, and the d shells of Ga to Br and In to I, are correlated in these valence bases with no counterpoise correction, which overbinds their saddles and complexes (by up to 26 kJ/mol, or 39%, in a few tests in MP2).", "thermal_terms": "Ideal gases at 1 bar, of rigid rotors with unscaled harmonic vibrations, each in one conformer. The entropy of modes under about 100 cm⁻¹ is damped by Grimme's formula. All the methods share these terms.", "rates": "Transition-state theory from the free reactants over each saddle, with Eckart's tunnelling. That is in series with their meeting, as hard spheres 5 Å across, and with the products' parting, by detailed balance with such a meeting (or for a single product, with its falling apart at kT/h). They're forward rates, in the limit of high pressure, with any complex in a steady state. An error of 10 kJ/mol changes one eightfold at 300 °C. The shared entropies' error can be tenfold too, and isn't in the spread."}, "known_errors": ["Against measurements on small molecules, ωB97M-V missed three of our five marks. Its reaction enthalpies are off by 7 kJ/mol on average (8%) in 27 cases with no transition metal, which passed, and by 20 (24%) in 14 with one, which missed. Its 16 rates of abstraction are off threefold on average, which passed. Its 12 other rates are off twentyfold, and their changes between like cases by 106%, which missed. The worst are its only two of transition metals: Ti(NMe2)4 with NH3 is ten million times too slow, for no known reason, and Fe(CO)4 with H2, which changes spin, 20,000 times too fast. Its 20 activation energies are off by 7 kJ/mol (42%), which missed. In that order CCSD(T), which lacks that Ti case, is off by 6%, 16%, elevenfold, eightfold and 21%. Four more cases have no calculated rate. Nearly all the rates are of silanes and germanes, and none is of Mo, W, Ru, Rh or Ir, nor of an exchange between centres, a silylation, an addition to an oxo or a transfer of O.", "In 47 random cases with a rate, most of them small, a separate search from other random starts gave one over ten times higher in 1 (2%), by 300,000 times, and over ten times lower in 2.", "DFT refines only the potential's lowest saddle for a stage, unless that fails. "], "molecules": {"SnCl2": {"spin": "singlet", "reacting_bonds": ["Sn–Cl 2.35 Å, order 1.01"], "charges_e": ["Sn +0.49"], "dipole_D": 3.31, "symmetry_number": 2}, "Al(CH3)3": {"spin": "singlet", "reacting_bonds": ["Al–C 1.96 Å, order 1.05"], "dipole_D": 0.01, "symmetry_number": 6}, "Sn(CH3)Cl": {"spin": "singlet", "reacting_bonds": ["Sn–C 2.16 Å, order 1.05"], "charges_e": ["Sn +0.42"], "dipole_D": 2.99, "symmetry_number": 1}, "Al(CH3)2Cl": {"spin": "singlet", "reacting_bonds": ["Al–Cl 2.11 Å, order 1.14"], "charges_e": ["Al +0.58"], "dipole_D": 2.18, "symmetry_number": 2}}, "reaction_enthalpy_at_298_K_kJ_mol": {"ωB97M-V": -17.3, "PW6B95-D3(BJ)": -12.5, "PBE0-D3(BJ)": -14.5, "r²SCAN-D4": -13.2, "CCSD(T)": -21.3, "range": "8.8 kJ/mol, 56% of their mean size", "signs": "agree"}, "of_which_zero_point_kJ_mol": 1.8, "reaction_entropy_at_298_K_J_mol_K": 10.1, "ωB97M-V_reaction_free_energy_at_1_bar_kJ_mol": {"100 °C": -21.2, "200 °C": -22.4, "300 °C": -23.7, "400 °C": -25.0}, "paths": [{"whole_spin": "singlet", "tries": 64, "path": "The lowest found. A lower one may exist.", "stages": [{"no_barrier": "On the potential the free reactants can fall together into an intermediate with both the old and the new bonds with no barrier. ωB97X-D3(BJ) single points at 24 places on that approach, from +2 to -107 kJ/mol over those molecules in their lowest spins, show none over 4 kJ/mol, though one between two of them wouldn't show, and that functional and basis tend to bind more than ωB97M-V does."}, {"no_barrier": "On the potential the free products can fall together into an intermediate with both the old and the new bonds with no barrier. ωB97X-D3(BJ) single points at 21 places on that approach, from +2 to -92 kJ/mol over those molecules in their lowest spins, show none over 4 kJ/mol, though one between two of them wouldn't show, and that functional and basis tend to bind more than ωB97M-V does."}], "lowest_complexes_found": [{"what": "the products' complex", "enthalpy_over_the_free_reactants_at_298_K_kJ_mol": {"ωB97M-V": -141.6, "PW6B95-D3(BJ)": -138.4, "PBE0-D3(BJ)": -141.3, "r²SCAN-D4": -139.8, "range": "3.2 kJ/mol, 2% of their mean size", "signs": "agree"}, "entropy_at_298_K_J_mol_K": -173.7, "parting": ["Sn–Cl 2.60 Å, order 0.50", "Al–C 4.03 Å, order 0.00"], "forming": ["Sn–C 2.16 Å, order 1.07", "Al–Cl 2.29 Å, order 0.64"], "other_bonds_between_the_two": ["Cl–Al 2.29 Å, order 0.64"], "charge_on_the_first_reactants_atoms_e": 0.1}, {"what": "an intermediate with both the old and the new bonds", "enthalpy_over_the_free_reactants_at_298_K_kJ_mol": {"ωB97M-V": -85.2, "PW6B95-D3(BJ)": -86.4, "PBE0-D3(BJ)": -89.8, "r²SCAN-D4": -90.7, "range": "5.5 kJ/mol, 6% of their mean size", "signs": "agree"}, "entropy_at_298_K_J_mol_K": -175.2, "parting": ["Sn–Cl 2.57 Å, order 0.53", "Al–C 2.15 Å, order 0.57"], "forming": ["Sn–C 2.42 Å, order 0.56", "Al–Cl 2.30 Å, order 0.61"], "charge_on_the_first_reactants_atoms_e": 0.03}, {"what": "the reactants' complex", "enthalpy_over_the_free_reactants_at_298_K_kJ_mol": {"ωB97M-V": -15.1, "PW6B95-D3(BJ)": -18.3, "PBE0-D3(BJ)": -24.4, "r²SCAN-D4": -24.9, "range": "9.8 kJ/mol, 47% of their mean size", "signs": "agree"}, "entropy_at_298_K_J_mol_K": -152.5, "parting": ["Sn–Cl 2.35 Å, order 0.98", "Al–C 2.00 Å, order 0.89"], "forming": ["Sn–C 2.81 Å, order 0.24", "Al–Cl 4.36 Å, order 0.00"], "other_bonds_between_the_two": ["Sn–Al 2.85 Å, order 0.29"], "charge_on_the_first_reactants_atoms_e": -0.03}]}], "rates": {"no_saddle": "The methods enter only by the reaction's free energy, so their agreement says nothing of the rate's error.", "°C": [100, 200, 300, 400], "log10_rate_constant_cm3_per_molecule_and_s": {"hard spheres": [-9.5, -9.5, -9.4, -9.4]}, "ωB97M-V_log10_chance_per_collision": [0.0, 0.0, 0.0, 0.0], "ωB97M-V_limited_at_300_°C_by": "the reactants' meeting, so this is only a ceiling, and the need to line up can make the real rate far lower"}, "run_times": ["search over shapes, conformers and spins, with the learned potential OrbMol-v2, 4 runs (3 to 13 atoms): 10 to 28 s each on 4 vCPUs (AMD EPYC).", "ωB97X-D3(BJ) relaxations and vibrations, and single points in four functionals, in PySCF, 4 runs (3 to 13 atoms): 57 to 320 s each on 4 vCPUs (AMD EPYC).", "search for a reaction's path, with the learned potential OrbMol-v2 (16 atoms): 232 s on 16 vCPUs (AMD EPYC).", "ωB97X-D3(BJ) single points along a path, in PySCF, 2 runs (16 atoms): 176 to 294 s each on 8 vCPUs (AMD EPYC, Intel Xeon).", "ωB97X-D3(BJ) relaxation of a complex, its vibrations, and single points in four functionals, in PySCF, 3 runs (16 atoms): 757 to 1,282 s each on 8 vCPUs (AMD EPYC, Intel Xeon).", "CCSD(T) in a triple-zeta basis, and MP2 in that and a quadruple-zeta one, in PySCF, 2 runs (3 to 6 atoms): 56 to 110 s each on 4 vCPUs (AMD EPYC).", "CCSD(T) in a triple-zeta basis, and MP2 in that and a quadruple-zeta one, in PySCF, 2 runs (10 to 13 atoms): 167 to 398 s each on 8 vCPUs (AMD EPYC)."]}